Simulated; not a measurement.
{"series": "Single impacts of F on Si(100)-(2×1), with one F on each dimer atom, along the normal, aimed at a point 0.1 Å from the highest Si atom", "what_changes": "the impact's energy", "about": "These values are gathered from the members' own records, and the series may have further members that aren't given here. A pair of members is compared in the methods that have both. The methods disagree on it if two put it in opposite orders, each by more than any stated margin, and it's otherwise too close to tell if one is within that margin. Signs are counted likewise. A percentage is null where the mean size is within the margin. Agreement between methods doesn't show that they're right.", "quantities": [{"quantity": "the share of its energy that the projectile takes away, in %", "methods_and_checks": ["Each value is from one trajectory of a neutral atom into a slab at rest, by Born–Oppenheimer dynamics in VASP in the functional that is named. It hasn't been checked against measurements. The periodic cells are small, which can change what leaves and the damage. Such cells were tested against much larger ones with Ar, on a learned potential. Where either cell lost an atom off its top, both lost as many in about 70%. The counts of broken bonds differed by 28% of their mean. Bonds are judged by distance."], "members": [{"member": "5 eV", "note": "In r²SCAN: The F stays, and once relaxed lies 1.3 Å above the host's top, bonded to 1 Si (1.60 Å). Nothing leaves within 486 fs. Once relaxed, atoms of the slab that have moved by over 1 Å: 2 F (the deepest began 1.5 Å above the host's top). The furthest move is 2.05 Å. Bonds between its remaining atoms that are broken: 1 Si–Si. New ones: none. Its own record lists a doubt.", "r²SCAN": 0.0}, {"member": "25 eV", "note": "In r²SCAN: The F stays, and once relaxed lies 0.9 Å above the host's top, bonded to 1 Si (1.61 Å). Nothing leaves within 468 fs. Once relaxed, atoms of the slab that have moved by over 1 Å: 1 Si and 1 F (the deepest began level with the host's top). The furthest move is 1.31 Å. Bonds between its remaining atoms that are broken: 1 Si–Si. New ones: none.", "r²SCAN": 0.0}]}, {"quantity": "the projectile's greatest depth beneath the host's highest atom, in Å", "methods_and_checks": ["Each value is from one trajectory of a neutral atom into a slab at rest, by Born–Oppenheimer dynamics in VASP in the functional that is named. It hasn't been checked against measurements."], "members": [{"member": "5 eV", "note": "Its own record lists a doubt.", "r²SCAN": -0.03}, {"member": "25 eV", "r²SCAN": -0.01}]}, {"quantity": "the greatest kinetic energy of any of the slab's atoms, in eV", "methods_and_checks": ["Each value is from one trajectory of a neutral atom into a slab at rest, by Born–Oppenheimer dynamics in VASP in the functional that is named. It hasn't been checked against measurements."], "members": [{"member": "5 eV", "note": "Its own record lists a doubt.", "r²SCAN": 3.32}, {"member": "25 eV", "r²SCAN": 14.39}]}, {"quantity": "the potential energy at the step with the greatest force on the projectile, in eV", "methods_and_checks": ["Single points in VASP on structures from one r²SCAN trajectory for each member, counted from the slab at rest and the projectile far away. All the methods share those structures, and what an impact leaves is partly chance, so their agreement doesn't make a jump between members a trend. No such energy has been checked against a measurement."], "members": [{"member": "5 eV", "note": "Its own record lists a doubt.", "r²SCAN": 0.2, "r²SCAN+rVV10": 0.06, "PBEsol": -0.38, "RPBE": 0.74}, {"member": "25 eV", "r²SCAN": 7.18, "r²SCAN+rVV10": 7.1, "PBEsol": 6.29, "RPBE": 7.32}], "agreement": {"margin": 0.2, "all methods": {"on_each_member's_sign": {"agree": 1, "disagree": 1}, "on_each_pair's_order": {"agree": 1, "disagree": 0}}, "r²SCAN+rVV10 against r²SCAN": {"on_each_member's_sign": {"agree": 1, "disagree": 0, "too_close_to_tell": 1}, "on_each_pair's_order": {"agree": 1, "disagree": 0}, "mean_difference": -0.11, "mean_absolute_difference_as_percent_of_the_mean_size": 3.0, "mean_absolute_difference_in_changes_between_members_as_percent_of_their_mean_size": 0.9}, "PBEsol against r²SCAN": {"on_each_member's_sign": {"agree": 1, "disagree": 0, "too_close_to_tell": 1}, "on_each_pair's_order": {"agree": 1, "disagree": 0}, "mean_difference": -0.735, "mean_absolute_difference_as_percent_of_the_mean_size": 19.9, "mean_absolute_difference_in_changes_between_members_as_percent_of_their_mean_size": 4.4}, "RPBE against r²SCAN": {"on_each_member's_sign": {"agree": 1, "disagree": 0, "too_close_to_tell": 1}, "on_each_pair's_order": {"agree": 1, "disagree": 0}, "mean_difference": 0.34, "mean_absolute_difference_as_percent_of_the_mean_size": 9.2, "mean_absolute_difference_in_changes_between_members_as_percent_of_their_mean_size": 5.7}}}, {"quantity": "the lasting energy of the relaxed slab and of all that left it, in eV", "methods_and_checks": ["Single points in VASP on structures from one r²SCAN trajectory for each member, counted from the slab at rest and the projectile far away. All the methods share those structures, and what an impact leaves is partly chance, so their agreement doesn't make a jump between members a trend. No such energy has been checked against a measurement. The periodic cells are small, which can change what leaves and the damage. Such cells were tested against much larger ones with Ar, on a learned potential. Where either cell lost an atom off its top, both lost as many in about 70%. The counts of broken bonds differed by 28% of their mean. Bonds are judged by distance."], "members": [{"member": "5 eV", "note": "One k-point couples the damage to its periodic images, so each method's value includes +0.02 eV, by which a shifted 2×2 mesh changes r²SCAN's on the same structures. Its own record lists a doubt.", "r²SCAN": -3.86, "r²SCAN+rVV10": -3.96, "PBEsol": -4.03, "RPBE": -3.4}, {"member": "25 eV", "note": "One k-point couples the damage to its periodic images, so each method's value includes +0.03 eV, by which a shifted 2×2 mesh changes r²SCAN's on the same structures.", "r²SCAN": -3.81, "r²SCAN+rVV10": -3.9, "PBEsol": -4.03, "RPBE": -3.44}], "agreement": {"margin": 0.3, "all methods": {"on_each_member's_sign": {"agree": 2, "disagree": 0}, "on_each_pair's_order": {"agree": 0, "disagree": 0, "too_close_to_tell": 1}}, "r²SCAN+rVV10 against r²SCAN": {"on_each_member's_sign": {"agree": 2, "disagree": 0}, "on_each_pair's_order": {"agree": 0, "disagree": 0, "too_close_to_tell": 1}, "mean_difference": -0.095, "mean_absolute_difference_as_percent_of_the_mean_size": 2.5, "mean_absolute_difference_in_changes_between_members_as_percent_of_their_mean_size": null}, "PBEsol against r²SCAN": {"on_each_member's_sign": {"agree": 2, "disagree": 0}, "on_each_pair's_order": {"agree": 0, "disagree": 0, "too_close_to_tell": 1}, "mean_difference": -0.195, "mean_absolute_difference_as_percent_of_the_mean_size": 5.1, "mean_absolute_difference_in_changes_between_members_as_percent_of_their_mean_size": null}, "RPBE against r²SCAN": {"on_each_member's_sign": {"agree": 2, "disagree": 0}, "on_each_pair's_order": {"agree": 0, "disagree": 0, "too_close_to_tell": 1}, "mean_difference": 0.415, "mean_absolute_difference_as_percent_of_the_mean_size": 10.8, "mean_absolute_difference_in_changes_between_members_as_percent_of_their_mean_size": null}}}]}